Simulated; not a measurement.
{"formula": "Ce5CmP6", "space_group": "C2/m", "property": "magnetic ground state among collinear orders", "method": {"name": "r²SCAN+rVV10", "program": "dft", "known_error": "On compounds of Ce, Yb and the actinides in our tests, it told rightly whether a magnet has a net moment or is an antiferromagnet in 29 of 41, and gave moments to 30 of 43 that have no magnetic order."}, "notes": ["The moments are spins alone, and a site's is that within a sphere whose radius is about 0.4 of its atom's shortest bond.", "A label such as Ce1 counts that element's sites, in the structure's order.", "Nearly all the compounds of Cm from which the hull is built are copies of like elements' compounds, so a missing competing phase is likelier than usual.", "r²SCAN leaves the 4f electron of trivalent Ce at the Fermi level, which can make an insulator a metal. A partly filled 4f shell has several states in r²SCAN, and a calculation can end in one that is up to 0.1 eV per atom above the lowest.", "r²SCAN+rVV10 can give a metal moments that are too large, or that the real one lacks, and can choose the wrong order.", "The moment on Ce is the spin alone, without the orbital moment, which opposes the spin and is usually larger."], "caution": "Some of these results are doubtful; see the notes after them.", "values": {"magnetic_order": "ferrimagnetic", "kind_of_order_is_decided_in_this_method": false, "net_moment_μB_per_formula_unit": 2.68, "magnetisation_T": 0.1, "site_moments_μB": {"Ce1": -0.83, "Ce2": -0.83, "Ce3": -0.82, "Cm": 6.77}, "spin_polarisation_at_fermi_level_percent": -85, "list_of_orders": [{"order": "spins opposed in 3/4 of the Cm–Cm pairs at 7.19 Å, 1/3 of the Ce1–Ce2 pairs at 4.15 Å and 1/3 of the Ce3–Cm pairs at 4.15 Å", "energy_meV_per_magnetic_atom": -17.1}, {"order": "spins opposed in half of the Cm–Cm pairs at 7.19 Å, half of the Ce1–Ce2 pairs at 4.15 Å and half of the Ce3–Cm pairs at 4.15 Å", "energy_meV_per_magnetic_atom": -17.1}, {"order": "spins opposed in 3/4 of the Cm–Cm pairs at 7.19 Å, 1/3 of the Ce1–Ce2 pairs at 4.15 Å and 2/3 of the Ce3–Cm pairs at 4.15 Å", "energy_meV_per_magnetic_atom": -16.8}, {"order": "the ground state's order (spins opposed in none of the Cm–Cm pairs at 7.19 Å, none of the Ce1–Ce2 pairs at 4.15 Å and all of the Ce3–Cm pairs at 4.15 Å)", "energy_meV_per_magnetic_atom": -14.9}, {"order": "spins opposed in none of the Cm–Cm pairs at 7.19 Å, all of the Ce1–Ce2 pairs at 4.15 Å and none of the Ce3–Cm pairs at 4.15 Å", "energy_meV_per_magnetic_atom": 0}]}, "structure": {"cell": {"a": 7.189, "b": 12.452, "c": 7.189, "beta": 109.47}, "sites": [["Ce", "2a", 0, 0, 0], ["Ce", "4g", 0, 0.3329, 0], ["Ce", "4h", 0, 0.1665, 0.5], ["Cm", "2d", 0, 0.5, 0.5], ["P", "4i", 0.252, 0, 0.7489], ["P", "8j", 0.2518, 0.1655, 0.2518]], "relaxed_in": "r²SCAN+rVV10", "starting_structure": "a guess, made by putting other elements into another crystal's structure, with its cell estimated from like compounds, by learned potentials and a fit to DFT's volumes"}, "ground_state": {"method": "r²SCAN+rVV10", "program": "dft", "energy_above_hull_meV_per_atom": 2}, "notes_on_the_results": {"notes": ["By their coarse meshes of k-points, the list's energies can be several meV off.", "The polarisation is averaged over about 0.1 eV, and is negative since it favours the minority spin.", "The magnetic order is undecided, since the lowest states are too close to rank with confidence. One of them has a net moment of 6.1 μB per formula unit, and the values are for another. Spins are opposed in all of the Ce1–Cm pairs at 4.15 Å and in none of the Ce3–Ce3 pairs at 4.15 Å.", "This is the lowest state found from 41 collinear starts. The list's distances and energies, per Ce or Cm atom, are from rougher runs with fewer k-points, on the structure relaxed from parallel spins. With the two compared states relaxed and with the full k-points, the lowest of them no longer lies lower. Some spins of a parallel start turned over by themselves, so there is no relaxed parallel state to compare with. One of the rougher runs did end with its spins parallel, at −14.0 on the list's scale. The list leaves out further states, from −14.7 up.", "Its bands and formation energy have no values with spin–orbit coupling, since the further runs for that didn't find the crystal's magnetic state again.", "The sizes of their spin moments in μB with the coupling, and in brackets without it, are: Ce 0.79 (0.82), Cm 6.59 (6.78), net 2.69 (6.17) per formula unit."]}}